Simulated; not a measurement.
{"reaction": "Cu(hfac)(vtms) + CH3OH → Cu(CH3O)(vtms) + Hhfac", "what": "Protolysis in the gas: the CH3O of CH3OH takes the place of hfac on Cu, and that leaves with its H.", "abbreviations": {"vtms": "vinyltrimethylsilane, SiC5H12", "Hhfac": "hexafluoroacetylacetone (enol), C5H2O2F6", "hfac": "hexafluoroacetylacetonate, C5HO2F6"}, "about": "One reaction of two uncharged molecules in the gas. The first is a precursor for atomic layer or chemical vapour deposition, a fragment of one or the product of its earlier exchanges, and the other a co-reactant, etchant, by-product or radical that it may meet. Such reactions run where doses overlap, and are only analogues of those on a surface. The reaction was listed by rule, so the same pair may react faster in another way, and its molecules may never have been made. Each is taken as a monomer, though some, such as BH3 and many of Al's, dimerise. Formulas show which atoms are joined, and no multiple bonds.", "method": {"program": "PySCF 2.15.1, in Gaussian basis sets with density fitting. Elements beyond Kr have scalar-relativistic core potentials, and lighter ones no relativity.", "search": "The learned potential OrbMol-v2 searched each molecule's shapes, conformers and spins. It sought the path from random guesses with the bonds half made, and by drawing the free molecules together, and followed each saddle down on both sides. Isomers of one complex are taken to interconvert freely.", "structures": "The lowest few forms of each molecule and the lowest path's saddles were relaxed in ωB97X-D3(BJ), in def2-TZVP with def2-SVP on C and H. So were that path's intermediates, and the reactants' complex and the deepest one where the potential binds them by over 34 kJ/mol, in one whole spin. That functional also gave the harmonic vibrations (by finite differences), the dipoles, the Mayer bond orders and the Hirshfeld charges, whose free atoms are spherical, spin-restricted Hartree–Fock ones.", "energies": "Single points on those structures in def2-TZVPD, with no counterpoise correction. ωB97M-V is the main method, and each molecule has the spin that is lowest in it. Open shells are unrestricted, and so is a singlet saddle, pair's complex or molecule with a partly filled d shell, where ωB97X-D3(BJ) finds that lower. Those states were tested for stability only in that functional, from which the others start. The d⁰ molecules of Cr, Ru and Os were tested too, unless a doubt says otherwise, but are taken as open shells only where all four functionals prefer that by 8 kJ/mol or more, since exact exchange favours it. Other singlet molecules are restricted and untested. r²SCAN has no exact exchange, and usually puts barriers too low. Spin–orbit coupling is left out, but for the levels of free O, OH and halogen atoms, which are from separate first-order PBE0 runs in our DFT code.", "thermal_terms": "Ideal gases at 1 bar, of rigid rotors with unscaled harmonic vibrations, each in one conformer. The entropy of modes under about 100 cm⁻¹ is damped by Grimme's formula. All the methods share these terms.", "rates": "Transition-state theory from the free reactants over each saddle, with Eckart's tunnelling. That is in series with their meeting, as hard spheres 5 Å across, and with the products' parting, by detailed balance with such a meeting (or for a single product, with its falling apart at kT/h). They're forward rates, in the limit of high pressure, with any complex in a steady state. An error of 10 kJ/mol changes one eightfold at 300 °C. The shared entropies' error can be tenfold too, and isn't in the spread."}, "known_errors": ["Against measurements on small molecules, ωB97M-V missed three of our five marks. Its reaction enthalpies are off by 7 kJ/mol on average (8%) in 27 cases with no transition metal, which passed, and by 20 (24%) in 14 with one, which missed. Its 16 rates of abstraction are off threefold on average, which passed. Its 12 other rates are off twentyfold, and their changes between like cases by 106%, which missed. The worst are its only two of transition metals: Ti(NMe2)4 with NH3 is ten million times too slow, for no known reason, and Fe(CO)4 with H2, which changes spin, 20,000 times too fast. Its 20 activation energies are off by 7 kJ/mol (42%), which missed. In that order CCSD(T), which lacks that Ti case, is off by 6%, 16%, elevenfold, eightfold and 21%. Four more cases have no calculated rate. Nearly all the rates are of silanes and germanes, and none is of Mo, W, Ru, Rh or Ir, nor of an exchange between centres, a silylation, an addition to an oxo or a transfer of O.", "In 47 random cases with a rate, most of them small, a separate search from other random starts gave one over ten times higher in 1 (2%), by 300,000 times, and over ten times lower in 2.", "DFT refines only the potential's lowest saddle for a stage, unless that fails. "], "molecules": {"Cu(hfac)(vtms)": {"spin": "singlet", "reacting_bonds": ["Cu–O 1.97 Å, order 0.43; summed over that group's 2 donor atoms, 0.84"], "charges_e": ["Cu +0.46"], "dipole_D": 4.08, "symmetry_number": 1}, "CH3OH": {"spin": "singlet", "reacting_bonds": ["H–O 0.96 Å, order 0.98"], "dipole_D": 1.78, "symmetry_number": 1}, "Cu(CH3O)(vtms)": {"spin": "singlet", "reacting_bonds": ["Cu–O 1.79 Å, order 0.87"], "charges_e": ["Cu +0.42"], "dipole_D": 4.97, "symmetry_number": 1}, "Hhfac": {"spin": "singlet", "reacting_bonds": ["H–O 0.99 Å, order 0.88"], "dipole_D": 0.63, "symmetry_number": 1}}, "reaction_enthalpy_at_298_K_kJ_mol": {"ωB97M-V": 140.2, "PW6B95-D3(BJ)": 139.0, "PBE0-D3(BJ)": 136.7, "r²SCAN-D4": 138.6, "range": "3.5 kJ/mol, 3% of their mean size", "signs": "agree"}, "of_which_zero_point_kJ_mol": 0.2, "reaction_entropy_at_298_K_J_mol_K": 30.4, "ωB97M-V_reaction_free_energy_at_1_bar_kJ_mol": {"100 °C": 128.6, "200 °C": 125.3, "300 °C": 122.0, "400 °C": 118.7}, "paths": [{"whole_spin": "singlet", "tries": 76, "path": "The lowest found. A lower one may exist.", "stages": [{"no_barrier": "On the potential the free products can fall together into the reactants' complex with no barrier. ωB97X-D3(BJ) single points at 20 places on that approach, from +5 to -184 kJ/mol over those molecules in their lowest spins, show none over 4 kJ/mol, though one between two of them wouldn't show, and that functional and basis tend to bind more than ωB97M-V does."}], "lowest_complexes_found": [{"what": "the reactants' complex", "enthalpy_over_the_free_reactants_at_298_K_kJ_mol": {"ωB97M-V": -32.7, "PW6B95-D3(BJ)": -28.0, "PBE0-D3(BJ)": -27.9, "r²SCAN-D4": -32.7, "range": "4.8 kJ/mol, 16% of their mean size", "signs": "agree"}, "entropy_at_298_K_J_mol_K": -152.2, "parting": ["Cu–O 1.99 Å, order 0.36; summed over that group's 2 donor atoms, 0.73", "H–O 0.97 Å, order 0.95"], "forming": ["Cu–O 2.39 Å, order 0.16", "H–O 2.67 Å, order 0.00"], "charge_on_the_first_reactants_atoms_e": -0.07}]}], "rates": {"no_saddle": "The methods enter only by the reaction's free energy, so their agreement says nothing of the rate's error.", "°C": [100, 200, 300, 400], "log10_rate_constant_cm3_per_molecule_and_s": {"ωB97M-V": [-27.7, -23.4, -20.7, -18.7], "PW6B95-D3(BJ)": [-27.5, -23.3, -20.6, -18.7], "PBE0-D3(BJ)": [-27.2, -23.1, -20.4, -18.5], "r²SCAN-D4": [-27.4, -23.3, -20.5, -18.6], "range": [0.5, 0.3, 0.3, 0.2]}, "ωB97M-V_log10_chance_per_collision": [-18.3, -14.1, -11.4, -9.5], "ωB97M-V_limited_at_300_°C_by": "the products' parting, so this is only a ceiling, and the need to line up can make the real rate far lower"}, "run_times": ["search over shapes, conformers and spins, with the learned potential OrbMol-v2 (33 atoms): 151 s on 16 vCPUs (AMD EPYC).", "ωB97X-D3(BJ) relaxations and vibrations, and single points in four functionals, in PySCF (33 atoms): 8,057 s on 32 vCPUs (AMD EPYC).", "search over shapes, conformers and spins, with the learned potential OrbMol-v2, 3 runs (6 to 24 atoms): 12 to 114 s each on 4 vCPUs (AMD EPYC).", "ωB97X-D3(BJ) relaxations and vibrations, and single points in four functionals, in PySCF (6 atoms): 31 s on 4 vCPUs (AMD EPYC).", "ωB97X-D3(BJ) relaxations and vibrations, and single points in four functionals, in PySCF (24 atoms): 2,696 s on 8 vCPUs (AMD EPYC).", "ωB97X-D3(BJ) relaxations and vibrations, and single points in four functionals, in PySCF (15 atoms): 933 s on 16 vCPUs (Intel Xeon).", "search for a reaction's path, with the learned potential OrbMol-v2 (39 atoms): 1,680 s on 16 vCPUs (Intel Xeon).", "ωB97X-D3(BJ) single points along a path, in PySCF (39 atoms): 2,660 s on 32 vCPUs (AMD EPYC).", "ωB97X-D3(BJ) relaxation of a complex, its vibrations, and single points in four functionals, in PySCF (39 atoms): 14,452 s on 32 vCPUs (AMD EPYC)."]}